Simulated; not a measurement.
{"material": "Im-3m Mo(110) on Fm-3m ZrO₂(111)", "family": "metals on semiconductors and insulators", "design": {"substrate": "ZrO2 Fm-3m", "film": "Mo", "fit": 1}, "method": "One abrupt interface between two stoichiometric slabs in vacuum, at 0 K, with the film strained to the substrate. Indices are on the axes of each space group's standard setting. Each crystal was relaxed beforehand in r²SCAN+rVV10 in VASP. The learned potential PET-MAD ranked its faces and endings, and with D3 chose the arrangement, and but for magnetic metals and some other magnets set the film's thinning and inner displacements and each slab's far face, which DFT holds as they are. r²SCAN+rVV10 in our DFT code (PAW, 480 eV, dipole correction) relaxed up to 6 Å on each side of the interface, and the same atoms of each slab alone, for up to three pairs of endings. The values are those of the pair with the highest work of separation less the cost of its two cuts, which is the potential's less what the bare slabs gain in DFT. Band edges are those of the unstrained bulk crystals in HSE06, plus any spin–orbit shift from r²SCAN in VASP, lined up by the atoms' potentials in each slab's middle, and followed to the interface along any field there.", "check_against_measurements": {"summary": "The barriers were compared with published measurements on 249 pairs, whatever face was measured and with a pair's two barriers related by its measured gap, and were 0.45 eV off for electrons and 0.53 for holes (root mean square), with the largest misses on wide gaps. Their differences between two substrates under one metal beat predicting none, though for electrons only narrowly without the gaps of over 5 eV, but those between two metals on one substrate didn't: they were 0.44 eV off against 0.38, though 70% of those measured at 0.2 eV or more had the right sign. The works were compared with those of 62 pairs, mostly from liquid drops on ceramics or glass and then raised by 28% (the median by which the solid metals' calculated surface energies exceed their liquids' measured surface tensions), and were 0.76 J/m² too high on average, most of all on nitrides, SiC and diamond, and their differences were worse than predicting none (1.04 against 0.54 J/m²). The dipole is unchecked. Where two metals' barriers were calculated to differ by 0.65 eV or more, the measured difference was typically a third of that, so a ranking of metals is the calculation's, and may not hold in real contacts. The 25 electron barriers that were calculated at 0.6 eV or less, with 1.5 eV or more for holes, were 0.5 eV too low on average. About a fifth of the library was added after this comparison: most of its magnets, ordered alloys and semimetals, every crystal of over 24 atoms, and those with Pr, Nd or a noble gas. Eleven electron barriers with those metals, seven of them Cr's, were then 0.77 eV off, or 0.43 without Cr on BN, which was 2.2 eV too low. Three more were stopped unfinished.", "properties": {"electron barrier": {"bar": "missed, with an error in a change of substrate of 0.63 eV, against a bar of 0.40 and 1.31 for predicting no change", "least_change_taken_as_resolved": "0.65 eV"}, "hole barrier": {"bar": "missed, with an error in a change of substrate of 0.80 eV, against a bar of 0.40 and 1.71 for predicting no change", "least_change_taken_as_resolved": "0.8 eV"}}, "failed": {"a barrier's change between two metals on one substrate": "an error of 0.44 eV, against a bar of 0.40 and 0.38 for predicting no change", "work of separation": "an error in a change of 1.04 J/m², against a bar of 0.45 and 0.54 for predicting no change"}}, "warnings": ["Nothing tests how far the two crystals would react in time, or whether this interface could be grown. Other faces, endings or oxygen contents can give very different values."], "caution": "Some of these results are doubtful; see the notes after them.", "substrate": {"formula": "ZrO2", "space_group": "Fm-3m", "lattice_lengths_A": [5.081, 5.081, 5.081], "face": "(111)", "cells_in_the_ending": 1, "outer_planes_before_relaxing": "O, Zr at 0.7 Å, O at 1.5 Å, O at 2.9 Å", "on_the_relaxed_bare_face": "each element's outermost atom lies at a depth of 0.0 Å for O and 0.8 Å for Zr", "hse06_gap_eV": 5.0, "r2scan_rvv10_gap_without_spin_orbit_coupling_eV": 3.89, "spin_orbit_coupling_included": true, "bare_ionisation_energy_eV": 7.88, "bare_electron_affinity_eV": 2.88}, "film": {"formula": "Mo", "space_group": "Im-3m", "lattice_lengths_A": [3.149, 3.149, 3.149], "face": "(110)", "cells_in_the_ending": 1, "outer_planes_before_relaxing": "Mo, Mo at 2.2 Å", "note": "The lattice lengths are the unstrained crystal's, and the bare levels the strained film's.", "bare_work_function_eV": 4.69}, "fit": "8 cells of Mo(110) on 5 of ZrO₂(111), with [001] along [1-21], in 55.9 Å² and 153 atoms; the film is strained by +0.9% and −1.2% in the plane and +0.2% along its normal", "values": {"electron_barrier_eV": 1.24, "hole_barrier_eV": 3.75, "work_of_separation_J_per_m2": 1.76, "shortest_distance_across_A": 2.1, "interface_dipole_eV": 0.56}, "standard_errors": {}, "definitions": {"electron_barrier_eV": "The substrate's conduction edge less the Fermi level.", "hole_barrier_eV": "The Fermi level less the substrate's valence edge.", "work_of_separation_J_per_m2": "The energy to part the interface into two relaxed slabs, with the film still strained.", "shortest_distance_across_A": "The shortest distance between an atom of the substrate and one of the film.", "interface_dipole_eV": "How far joining raises the film's levels against the substrate's, from where a common vacuum level puts them."}, "search": ["the learned potential PET-MAD, with D3's dispersion, relaxed 32 placings, and has a work of separation of 2.11 J/m² for this one", "ZrO₂ ends, before relaxing and in one cell of its face, in O, Zr at 0.7 Å, O at 1.5 Å, O at 2.9 Å"], "other_endings": [], "bonding": "shortest distance across 2.10 Å (Mo–O, the film's atom first); contacts within 1.17 times their covalent radii and 0.7 Å of both atoms' shortest: Mo–O 16.1 per nm² at 2.10–2.36 Å, Mo–Zr 3.6 per nm² at 2.92–3.02 Å", "structure": {"cell_A": [[0.0, 6.223, 0.0], [-8.982, -3.111, 0.0], [0.0, 0.0, 46.08]], "symbols": "O Zr O O Zr O O Zr O O Zr O O Zr O O Zr O O Zr O O Zr O O Zr O O Zr O O Zr O O Zr O O Zr O O Zr O O Zr O O Zr O O Zr O O Zr O O Zr O O Zr O O Zr O O Zr O O Zr O O Zr O O Zr O O Zr O O Zr O O Zr O O Zr O O Zr O O Zr O O Zr O O Zr O O Zr O O Zr O Mo Mo Mo Mo Mo Mo Mo Mo Mo Mo Mo Mo Mo Mo Mo Mo Mo Mo Mo Mo Mo Mo Mo Mo Mo Mo Mo Mo Mo Mo Mo Mo Mo Mo Mo Mo Mo Mo Mo Mo Mo Mo Mo Mo Mo Mo Mo Mo", "substrate_atoms": 105, "positions_from_the_learned_potential_A": [[-7.18, 2.07, 6.99], [-7.19, -0.01, 7.79], [-5.39, 1.04, 8.53], [-7.18, -0.0, 9.93], [-5.39, 1.03, 10.68], [-7.18, 2.07, 11.41], [-5.39, 1.04, 12.88], [-7.19, 2.07, 13.61], [-7.19, 0.0, 14.35], [-7.19, 2.07, 15.81], [-7.19, 0.0, 16.55], [-5.39, 1.04, 17.28], [-7.19, 0.0, 18.75], [-5.39, 1.04, 19.48], [-7.19, 2.07, 20.21], [-5.39, 1.08, 21.72], [-7.16, 2.06, 22.43], [-7.23, -0.09, 23.08], [-6.65, 1.72, 24.66], [-7.31, -0.09, 25.33], [-4.64, 0.76, 26.8], [-3.59, 2.07, 6.99], [-3.59, -0.01, 7.79], [-1.79, 1.04, 8.53], [-3.59, -0.0, 9.93], [-1.8, 1.03, 10.68], [-3.59, 2.07, 11.41], [-1.8, 1.04, 12.88], [-3.59, 2.07, 13.61], [-3.59, 0.0, 14.35], [-3.59, 2.07, 15.81], [-3.59, 0.0, 16.55], [-1.8, 1.04, 17.28], [-3.59, 0.0, 18.75], [-1.8, 1.04, 19.48], [-3.59, 2.07, 20.21], [-1.77, 1.01, 21.75], [-3.61, 2.11, 22.38], [-3.62, -0.03, 23.1], [-3.64, 2.04, 24.6], [-3.59, -0.01, 25.17], [-1.86, 1.18, 26.25], [-5.39, -1.04, 6.99], [-5.39, 3.1, 7.79], [-3.59, 4.15, 8.53], [-5.39, 3.11, 9.93], [-3.6, 4.15, 10.68], [-5.39, -1.04, 11.41], [-3.59, 4.15, 12.88], [-5.39, -1.04, 13.61], [-5.39, 3.11, 14.35], [-5.39, -1.04, 15.81], [-5.39, 3.11, 16.55], [-3.59, 4.15, 17.28], [-5.39, 3.11, 18.75], [-3.59, 4.15, 19.48], [-5.39, -1.04, 20.21], [-3.57, 4.15, 21.66], [-5.44, -1.02, 22.34], [-5.38, 3.24, 23.14], [-5.42, -0.92, 24.7], [-5.38, 3.23, 25.32], [-3.59, 4.17, 26.04], [-8.98, -1.04, 6.99], [-0.0, 6.21, 7.79], [-7.18, -2.08, 8.53], [-8.98, 3.11, 9.93], [-7.19, -2.08, 10.68], [-8.98, -1.04, 11.41], [-7.19, -2.07, 12.88], [0.0, 2.07, 13.61], [-0.0, 0.0, 14.35], [0.0, 2.07, 15.81], [-0.0, 0.0, 16.55], [-7.19, -2.07, 17.28], [-0.0, 0.0, 18.75], [-7.19, -2.07, 19.48], [0.0, 2.07, 20.21], [-7.21, -2.11, 21.65], [-8.97, -1.06, 22.36], [-8.82, 3.1, 23.32], [-0.11, 2.19, 24.64], [-0.18, 0.14, 25.44], [-7.27, -2.26, 25.84], [-1.79, 5.19, 6.99], [-1.8, 3.1, 7.79], [-8.98, 1.04, 8.53], [-1.8, 3.11, 9.93], [-0.0, 4.15, 10.68], [-1.8, 5.18, 11.41], [-0.0, 4.15, 12.88], [-1.8, 5.19, 13.61], [-1.8, 3.11, 14.35], [-1.8, 5.19, 15.81], [-1.8, 3.11, 16.55], [-0.0, 4.15, 17.28], [-1.8, 3.11, 18.75], [0.0, 4.15, 19.48], [-1.8, 5.19, 20.21], [-0.01, 4.17, 21.72], [-1.8, 5.16, 22.34], [-1.85, 3.14, 23.15], [-1.8, 5.25, 24.6], [-1.87, 3.18, 25.32], [-8.91, 1.23, 26.25], [-7.6, 2.22, 39.09], [-7.6, -2.45, 36.97], [-7.6, 2.22, 34.74], [-7.61, -2.45, 32.52], [-7.62, 2.24, 30.28], [-7.45, -2.38, 27.99], [-5.36, 0.66, 39.09], [-5.36, 2.21, 36.97], [-5.36, 0.66, 34.74], [-5.36, 2.23, 32.52], [-5.36, 0.65, 30.32], [-5.42, 2.21, 28.2], [-0.87, 3.77, 39.09], [-0.87, 5.33, 36.97], [-0.87, 3.77, 34.74], [-0.87, 5.31, 32.52], [-0.89, 3.76, 30.27], [-0.89, 5.13, 28.12], [-7.6, -0.89, 39.09], [-7.6, 0.66, 36.97], [-7.6, -0.89, 34.74], [-7.61, 0.66, 32.51], [-7.61, -0.89, 30.26], [-7.66, 0.72, 28.15], [-5.36, 3.77, 39.09], [-5.36, -0.9, 36.97], [-5.36, 3.77, 34.74], [-5.36, -0.9, 32.52], [-5.37, 3.78, 30.31], [-5.43, -0.73, 28.12], [-3.11, 2.22, 39.09], [-3.11, 3.77, 36.97], [-3.11, 2.22, 34.74], [-3.1, 3.78, 32.53], [-3.1, 2.23, 30.28], [-3.18, 3.86, 28.12], [-0.87, 0.66, 39.09], [-0.87, 2.21, 36.97], [-0.87, 0.66, 34.74], [-0.87, 2.2, 32.52], [-0.82, 0.66, 30.25], [-0.88, 2.05, 28.09], [-3.11, -0.89, 39.09], [-3.11, 0.66, 36.97], [-3.11, -0.89, 34.74], [-3.1, 0.67, 32.51], [-3.12, -0.88, 30.28], [-3.05, 0.73, 28.18]], "relaxed_positions_A": [[-7.18, 2.07, 6.99], [-7.19, -0.01, 7.79], [-5.39, 1.04, 8.53], [-7.18, -0.0, 9.93], [-5.39, 1.03, 10.68], [-7.18, 2.07, 11.41], [-5.39, 1.04, 12.88], [-7.19, 2.07, 13.61], [-7.19, 0.0, 14.35], [-7.19, 2.07, 15.81], [-7.19, 0.0, 16.55], [-5.39, 1.04, 17.28], [-7.19, 0.0, 18.75], [-5.39, 1.04, 19.48], [-7.19, 2.07, 20.21], [-5.39, 1.08, 21.7], [-7.15, 2.06, 22.49], [-7.24, -0.1, 23.06], [-6.66, 1.71, 24.61], [-7.32, -0.1, 25.37], [-4.63, 0.73, 26.8], [-3.59, 2.07, 6.99], [-3.59, -0.01, 7.79], [-1.79, 1.04, 8.53], [-3.59, -0.0, 9.93], [-1.8, 1.03, 10.68], [-3.59, 2.07, 11.41], [-1.8, 1.04, 12.88], [-3.59, 2.07, 13.61], [-3.59, 0.0, 14.35], [-3.59, 2.07, 15.81], [-3.59, 0.0, 16.55], [-1.8, 1.04, 17.28], [-3.59, 0.0, 18.75], [-1.8, 1.04, 19.48], [-3.59, 2.07, 20.21], [-1.77, 1.02, 21.72], [-3.6, 2.12, 22.42], [-3.62, -0.04, 23.08], [-3.67, 2.02, 24.59], [-3.59, -0.01, 25.17], [-1.88, 1.24, 26.26], [-5.39, -1.04, 6.99], [-5.39, 3.1, 7.79], [-3.59, 4.15, 8.53], [-5.39, 3.11, 9.93], [-3.6, 4.15, 10.68], [-5.39, -1.04, 11.41], [-3.59, 4.15, 12.88], [-5.39, -1.04, 13.61], [-5.39, 3.11, 14.35], [-5.39, -1.04, 15.81], [-5.39, 3.11, 16.55], [-3.59, 4.15, 17.28], [-5.39, 3.11, 18.75], [-3.59, 4.15, 19.48], [-5.39, -1.04, 20.21], [-3.57, 4.14, 21.63], [-5.44, -1.01, 22.37], [-5.38, 3.26, 23.13], [-5.43, -0.91, 24.7], [-5.39, 3.22, 25.37], [-3.58, 4.15, 26.0], [-8.98, -1.04, 6.99], [-0.0, 6.21, 7.79], [-7.18, -2.08, 8.53], [-8.98, 3.11, 9.93], [-7.19, -2.08, 10.68], [-8.98, -1.04, 11.41], [-7.19, -2.07, 12.88], [0.0, 2.07, 13.61], [0.0, 0.0, 14.35], [0.0, 2.07, 15.81], [0.0, 0.0, 16.55], [-7.19, -2.07, 17.28], [0.0, 0.0, 18.75], [-7.19, -2.07, 19.48], [0.0, 2.07, 20.21], [-7.22, -2.12, 21.63], [-8.97, -1.07, 22.4], [-8.83, 3.11, 23.3], [-0.11, 2.2, 24.62], [-0.21, 0.17, 25.49], [-7.29, -2.26, 25.81], [-1.79, 5.19, 6.99], [-1.8, 3.1, 7.79], [-8.98, 1.04, 8.53], [-1.8, 3.11, 9.93], [-0.0, 4.15, 10.68], [-1.8, 5.18, 11.41], [0.0, 4.15, 12.88], [-1.8, 5.19, 13.61], [-1.8, 3.11, 14.35], [-1.8, 5.19, 15.81], [-1.8, 3.11, 16.55], [0.0, 4.15, 17.28], [-1.8, 3.11, 18.75], [0.0, 4.15, 19.48], [-1.8, 5.19, 20.21], [-0.01, 4.17, 21.7], [-1.79, 5.15, 22.37], [-1.86, 3.16, 23.17], [-1.8, 5.29, 24.6], [-1.81, 3.23, 25.41], [-8.93, 1.26, 26.2], [-7.61, 2.24, 39.11], [-7.61, -2.43, 36.99], [-7.61, 2.24, 34.76], [-7.62, -2.42, 32.55], [-7.62, 2.26, 30.32], [-7.46, -2.36, 28.01], [-5.37, 0.68, 39.11], [-5.37, 2.24, 36.99], [-5.37, 0.68, 34.76], [-5.36, 2.24, 32.55], [-5.37, 0.68, 30.34], [-5.39, 2.2, 28.19], [-0.88, 3.8, 39.11], [-0.88, 5.35, 36.99], [-0.88, 3.8, 34.76], [-0.88, 5.34, 32.55], [-0.9, 3.79, 30.31], [-0.89, 5.19, 28.17], [-7.61, -0.87, 39.11], [-7.61, 0.68, 36.99], [-7.61, -0.87, 34.76], [-7.62, 0.69, 32.54], [-7.62, -0.86, 30.32], [-7.68, 0.77, 28.14], [-5.37, 3.8, 39.11], [-5.37, -0.87, 36.99], [-5.37, 3.8, 34.76], [-5.37, -0.87, 32.54], [-5.39, 3.81, 30.35], [-5.44, -0.75, 28.18], [-3.12, 2.24, 39.11], [-3.12, 3.79, 36.99], [-3.12, 2.24, 34.76], [-3.12, 3.81, 32.56], [-3.12, 2.25, 30.32], [-3.23, 3.87, 28.13], [-0.88, 0.68, 39.11], [-0.88, 2.24, 36.99], [-0.88, 0.68, 34.76], [-0.87, 2.23, 32.54], [-0.84, 0.68, 30.3], [-0.88, 2.09, 28.14], [-3.12, -0.87, 39.11], [-3.12, 0.68, 36.99], [-3.12, -0.87, 34.76], [-3.11, 0.7, 32.53], [-3.13, -0.85, 30.32], [-3.04, 0.76, 28.17]], "largest_force_eV_per_A": 0.028}, "notes_on_the_results": {"known_limit": "Against measurements of liquid metals on crystals with a gap, this method's works of separation did worse than predicting no change. They are those of ideal, clean faces, and can be many times the measured ones, above all on diamond, SiC and nitrides. Our DFT code often warns that a k-mesh, which is shifted off Γ, lacks the crystal's symmetry. For 107 bulk crystals with that warning, the HSE06 gaps were within 0.1 eV of VASP's. Its effect on the slabs is untested. ", "warnings": ["The crystals have begun to react or mix, and the values include that. These atoms have lost at least half of their shortest bonds to their own crystal, and are bonded to the other: 1 O of ZrO₂ (from Zr to Mo)."]}, "run_times": ["structure search with the learned potential PET-MAD and D3 (153 atoms): 252 s on 16 vCPUs (Intel Xeon).", "r²SCAN+rVV10 potentials and edges of a bulk crystal in our DFT code (3 atoms): 3 s on 16 vCPUs (AMD EPYC).", "HSE06 band edges of a bulk crystal in our DFT code (3 atoms): 7 s on 16 vCPUs (Intel Xeon).", "r²SCAN+rVV10 relaxation of a slab in our DFT code, 3 runs (48 to 153 atoms): 44 to 609 s each on 16 vCPUs (AMD EPYC).", "r²SCAN+rVV10 single point of a slab in our DFT code (153 atoms): 149 s on 60 vCPUs (AMD EPYC).", "r²SCAN+rVV10 single point of a slab in our DFT code, 2 runs (48 to 105 atoms): 56 to 191 s each on 16 vCPUs (AMD EPYC, Intel Xeon)."]}